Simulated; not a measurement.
{"formula": "Nb3MoTe8", "space_group": "Pm", "property": "orbital make-up of the electronic states", "method": {"name": "r²SCAN+rVV10, with Löwdin's projections of the states", "program": "our DFT code", "known_error": "In our tests on 61 crystals, our DFT code and VASP agreed within 0.05 eV on a centre and 1 point on a share nine times in ten, but another choice of orbitals often changes a share by 10 to 60% of itself, and typically moves a centre by 0.1 eV, or by 0.3 for an early metal's d and 0.7 for a metal's p."}, "notes": ["Our DFT code projects the states on free atoms' orbitals, made orthogonal by Löwdin's method, and our own script averages over energy, so counts and shares are approximate.", "A shell's centre is the mean energy of the middle 80% of its filled states, over all its element's atoms, and its marks are the means around their 10% and 90% points. Its count includes its share of the bonds, so a formally empty shell has one too.", "Energies are from the Fermi level, and states are counted down to −17 eV. A shell may have gaps between its marks, so its centre is a mean and needn't be a level. Weight in a distant band can pull a mark far out, and the centre too.", "Densities of states are of both spins, and are converged to about 5%, except beside narrow peaks and in dips. Those at the Fermi level are averaged over about 0.1 eV, so beside a steep edge they take in its tail.", "The rest of the states lies in shells that aren't named, such as most elements' outer s, or in no orbital, as between the atoms. Most metals' empty p shells aren't projected on, so their neighbours' counts and shares take in part of that weight.", "These states are calculated without spin–orbit coupling, which would split Te 5p.", "The remaining notes are on the crystal's structure and ground state.", "r²SCAN+rVV10 can give a metal moments that are too large, or that the real one lacks, and can choose the wrong order."], "values": {"filled_shells": {"Nb 4d": {"electrons_per_atom": 4.3, "centre_eV": -2.31, "lower_mark_eV": null, "upper_mark_eV": -0.5}, "Mo 4d": {"electrons_per_atom": 5.4, "centre_eV": -2.3, "lower_mark_eV": -5.8, "upper_mark_eV": -0.6}, "Te 5s": {"electrons_per_atom": 1.8, "centre_eV": -11.2, "lower_mark_eV": -12.1, "upper_mark_eV": -7.3}, "Te 5p": {"electrons_per_atom": 4.1, "centre_eV": -2.86, "lower_mark_eV": -4.9, "upper_mark_eV": -1.0}}, "states_at_the_fermi_level_per_eV_per_atom": 0.23, "mean_states_per_eV_per_atom_in_ranges_from_the_fermi_level": {"−1.5 to 0 eV": 0.81, "−0.3 to 0 eV": 0.23, "0 to 0.3 eV": 0.57, "0 to 1.5 eV": 0.27}, "shares_at_the_fermi_level_percent": {"Nb 4d": 50, "Te 5p": 26, "Mo 4d": 19, "Te 5s": 1, "the rest": 4}, "states_at_the_fermi_level_per_eV_per_atom_of_its_element": {"Nb 4d": 0.46, "Mo 4d": 0.53, "Te 5s": 0.004, "Te 5p": 0.09}}, "structure": {"cell": {"a": 6.337, "b": 3.665, "c": 14.031, "beta": 98.65}, "sites": [["Nb", "1a", 0, 0, 0], ["Nb", "1a", 0.4893, 0, 0.4995], ["Nb", "1b", -0.0142, 0.5, 0.4998], ["Mo", "1b", 0.4744, 0.5, 1.0004], ["Te", "1a", 0.1101, 0, 0.3685], ["Te", "1a", 0.1981, 0, 0.6314], ["Te", "1a", 0.609, 0, 0.8756], ["Te", "1a", 0.6924, 0, 0.1253], ["Te", "1b", 0.1137, 0.5, 0.8673], ["Te", "1b", 0.2016, 0.5, 0.1336], ["Te", "1b", 0.6107, 0.5, 0.3671], ["Te", "1b", 0.6986, 0.5, 0.633]], "relaxed_in": "r²SCAN+rVV10", "starting_structure": "a guess, made by putting other elements into another crystal's structure, and relaxing or resizing it with learned potentials"}, "ground_state": {"method": "r²SCAN+rVV10", "program": "our DFT code", "energy_above_hull_meV_per_atom": 10, "magnetic_order": "antiferromagnetic"}, "notes_on_the_results": {"notes": ["Part of Nb 4d lies far down, among the s bands, which pull its lower mark down to −6.7 eV, so that isn't given as a value.", "Within 1.5 eV of the Fermi level the density of states, per eV and atom and averaged over about 0.1 eV, is highest (1.28) at the lower end of that range. Within 1.5 eV of the Fermi level it is lowest (0.037) at +0.80 eV."]}, "run_times": {"this_property": ["Our DFT code, r²SCAN+rVV10 single point with density of states (24 atoms, 90 k-points, 540-point k-mesh for the density of states, spin-polarised): 7.7 min on 16 vCPUs (AMD EPYC)."]}}